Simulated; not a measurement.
{"formula": "Ra2MnZn2As2O2", "space_group": "I4/mmm", "property": "magnetic ground state among collinear orders", "method": {"name": "r²SCAN", "program": "dft", "known_error": "On metals of V to Ni other than oxides and halides in our tests, it told rightly whether a magnet has a net moment or is an antiferromagnet in 82 of 96, made strong magnets' net moments 14% too large on average, and gave moments to 13 of 22 that have no magnetic order."}, "notes": ["The moments are spins alone, and a site's is that within a sphere whose radius is about 0.4 of its atom's shortest bond.", "The values with spin–orbit coupling rest on a further run, with no atom moved and the spins started along c. All the others leave it out.", "Nearly all the compounds of Ra from which the hull is built are copies of like elements' compounds, so a missing competing phase is likelier than usual.", "Plain r²SCAN's moments in the antiferromagnetic metals that we tested were about right where the measured ones are large, but 1 to 2 μB too high where those are about 2 μB or less. Plain r²SCAN also gives moments, small or large, to many metals that have no magnetic order."], "caution": "Some of these results are doubtful; see the notes after them.", "values": {"magnetic_order": "antiferromagnetic", "kind_of_order_is_decided_in_this_method": false, "net_moment_μB_per_formula_unit": 0.0, "site_moments_μB": {"Mn": [4.03, -4.03], "O": [0.07, -0.07]}, "with_spin_orbit": {"sizes_of_spin_moments_μB": {"Mn": 4.03}}, "without_it_on_the_same_k_points": {"sizes_of_spin_moments_μB": {"Mn": 4.03}}, "list_of_orders": [{"order": "the ground state's order (spins opposed in none of the Mn–Mn pairs at 4.26 Å and all at 10.54 Å)", "energy_meV_per_magnetic_atom": -1.8}, {"order": "spins opposed in none of the Mn–Mn pairs at 4.26 Å and half at 10.54 Å", "energy_meV_per_magnetic_atom": -1.0}, {"order": "parallel spins", "energy_meV_per_magnetic_atom": 0}, {"order": "spins opposed in 1/4 of the Mn–Mn pairs at 4.26 Å and 3/4 at 10.54 Å", "energy_meV_per_magnetic_atom": 8.5}, {"order": "spins opposed in all of the Mn–Mn pairs at 4.26 Å and half at 10.54 Å", "energy_meV_per_magnetic_atom": 27}]}, "structure": {"cell": {"a": 4.264, "c": 20.195}, "sites": [["Ra", "4e", 0, 0, 0.4073], ["Mn", "2a", 0, 0, 0], ["Zn", "4d", 0, 0.5, 0.25], ["As", "4e", 0, 0, 0.1786], ["O", "4c", 0, 0.5, 0]], "relaxed_in": "r²SCAN", "starting_structure": "a guess, made by putting other elements into another crystal's structure, with its cell estimated from like compounds, by learned potentials and a fit to DFT's volumes"}, "ground_state": {"method": "r²SCAN", "program": "dft", "energy_above_hull_meV_per_atom": 9}, "notes_on_the_results": {"notes": ["By their coarse meshes of k-points, the list's energies can be several meV off.", "The magnetic order is undecided, since the lowest states are too close to rank with confidence. One of them has a net moment of 4.9 μB per formula unit, and the values are for another. Spins are parallel out to 9.54 Å, and opposed in all of the Mn–Mn pairs at 10.54 Å and in none at 12.06 Å. The spins form alternating (001) layers, 10.1 Å apart. The pairs that O bridges at over 140° are Mn–O–Mn at 4.26 Å (180°), all parallel.", "This is the lowest state found from ten collinear starts. The list's distances and energies, per Mn, are from rougher runs with fewer k-points, on the structure relaxed from parallel spins. With the full k-points, and relaxed only where that promised a gain, this state lies 1.6 meV per Mn below parallel spins. Relaxing this order promised next to no gain, so its structure is the one to which the parallel start relaxed. The list leaves out further states, from +29 up."]}}